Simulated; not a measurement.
{"material": "P6₃/mmc Zr(0001) on F-43m YPtSb(100)", "family": "metals on semiconductors and insulators", "design": {"substrate": "YPtSb", "film": "Zr", "fit": 1}, "method": "One abrupt interface between two stoichiometric slabs in vacuum, at 0 K, with the film strained to the substrate. Indices are on the axes of each space group's standard setting. Each crystal was relaxed beforehand in r²SCAN+rVV10 in VASP. The learned potential PET-MAD ranked its faces and endings, and with D3 chose the arrangement, and but for magnetic metals and some other magnets set the film's thinning and inner displacements and each slab's far face, which DFT holds as they are. r²SCAN+rVV10 in our DFT code (PAW, 480 eV, dipole correction) relaxed up to 6 Å on each side of the interface, and the same atoms of each slab alone, for up to three pairs of endings. The values are those of the pair with the highest work of separation less the cost of its two cuts, which is the potential's less what the bare slabs gain in DFT. Band edges are those of the unstrained bulk crystals in HSE06, plus any spin–orbit shift from r²SCAN in VASP, lined up by the atoms' potentials in each slab's middle, and followed to the interface along any field there.", "check_against_measurements": {"summary": "The barriers were compared with published measurements on 249 pairs, whatever face was measured and with a pair's two barriers related by its measured gap, and were 0.45 eV off for electrons and 0.53 for holes (root mean square), with the largest misses on wide gaps. Their differences between two substrates under one metal beat predicting none, though for electrons only narrowly without the gaps of over 5 eV, but those between two metals on one substrate didn't: they were 0.44 eV off against 0.38, though 70% of those measured at 0.2 eV or more had the right sign. The works were compared with those of 62 pairs, mostly from liquid drops on ceramics or glass and then raised by 28% (the median by which the solid metals' calculated surface energies exceed their liquids' measured surface tensions), and were 0.76 J/m² too high on average, most of all on nitrides, SiC and diamond, and their differences were worse than predicting none (1.04 against 0.54 J/m²). The dipole is unchecked. Where two metals' barriers were calculated to differ by 0.65 eV or more, the measured difference was typically a third of that, so a ranking of metals is the calculation's, and may not hold in real contacts. The 25 electron barriers that were calculated at 0.6 eV or less, with 1.5 eV or more for holes, were 0.5 eV too low on average. About a fifth of the library was added after this comparison: most of its magnets, ordered alloys and semimetals, every crystal of over 24 atoms, and those with Pr, Nd or a noble gas. Eleven electron barriers with those metals, seven of them Cr's, were then 0.77 eV off, or 0.43 without Cr on BN, which was 2.2 eV too low. Three more were stopped unfinished.", "properties": {"electron barrier": {"bar": "missed, with an error in a change of substrate of 0.63 eV, against a bar of 0.40 and 1.31 for predicting no change", "least_change_taken_as_resolved": "0.65 eV"}, "hole barrier": {"bar": "missed, with an error in a change of substrate of 0.80 eV, against a bar of 0.40 and 1.71 for predicting no change", "least_change_taken_as_resolved": "0.8 eV"}}, "failed": {"a barrier's change between two metals on one substrate": "an error of 0.44 eV, against a bar of 0.40 and 0.38 for predicting no change", "work of separation": "an error in a change of 1.04 J/m², against a bar of 0.45 and 0.54 for predicting no change"}}, "known_limit": "Against measurements of liquid metals on crystals with a gap, this method's works of separation did worse than predicting no change. They are those of ideal, clean faces, and can be many times the measured ones, above all on diamond, SiC and nitrides. Our DFT code often warns that a k-mesh, which is shifted off Γ, lacks the crystal's symmetry. For 107 bulk crystals with that warning, the HSE06 gaps were within 0.1 eV of VASP's. Its effect on the slabs is untested.", "warnings": ["Nothing tests how far the two crystals would react in time, or whether this interface could be grown. Other faces, endings or oxygen contents can give very different values."], "caution": "Some of these results are doubtful; see the notes after them.", "substrate": {"formula": "YPtSb", "space_group": "F-43m", "lattice_lengths_A": [6.566, 6.566, 6.566], "face": "(100)", "cells_in_the_ending": 2, "outer_planes_before_relaxing": "Pt, Y₂Sb₂ at 1.6 Å", "on_the_relaxed_bare_face": "each element's outermost atom lies at a depth of 0.0 Å for Pt, 1.0 Å for Sb and 1.1 Å for Y", "hse06_gap_eV": 0.64, "r2scan_rvv10_gap_without_spin_orbit_coupling_eV": 0.53, "spin_orbit_coupling_included": true, "bare_ionisation_energy_eV": 3.82, "bare_electron_affinity_eV": 3.18}, "film": {"formula": "Zr", "space_group": "P6_3/mmc", "lattice_lengths_A": [3.236, 3.236, 5.14], "face": "(0001)", "cells_in_the_ending": 1, "outer_planes_before_relaxing": "Zr, Zr at 2.6 Å", "note": "The lattice lengths are the unstrained crystal's, and the bare levels the strained film's.", "bare_work_function_eV": 4.42}, "fit": "15 cells of Zr(0001) on 6 of YPtSb(100), with [11-20] along [01-1], in 129.3 Å² and 201 atoms; the film is strained by −0.6% and −4.4% in the plane and +1.6% along its normal", "values": {"electron_barrier_eV": 0.7, "hole_barrier_eV": -0.06, "work_of_separation_J_per_m2": 2.51, "shortest_distance_across_A": 2.56, "interface_dipole_eV": 0.54}, "standard_errors": {"electron_barrier_eV": 0.06, "hole_barrier_eV": 0.06, "interface_dipole_eV": 0.06}, "definitions": {"electron_barrier_eV": "The substrate's conduction edge less the Fermi level.", "hole_barrier_eV": "The Fermi level less the substrate's valence edge.", "work_of_separation_J_per_m2": "The energy to part the interface into two relaxed slabs, with the film still strained.", "shortest_distance_across_A": "The shortest distance between an atom of the substrate and one of the film.", "interface_dipole_eV": "How far joining raises the film's levels against the substrate's, from where a common vacuum level puts them.", "standard_errors": "Rough allowances for tied endings, a field in a slab, charge in r²SCAN's bands or a semimetal's gap on the k-mesh. They aren't statistical, and leave out the method's own error."}, "search": ["the learned potential PET-MAD, with D3's dispersion, relaxed 32 placings, and has a work of separation of 2.64 J/m² for this one", "YPtSb(100) is made neutral by a partly filled outer plane, and ends, before relaxing and in 2 cells of its face, in Pt, Y₂Sb₂ at 1.6 Å", "Zr ends, before relaxing and in one cell of its face, in Zr, Zr at 2.6 Å"], "other_endings": [], "bonding": "shortest distance across 2.56 Å (Zr–Pt, the film's atom first); contacts within 1.17 times their covalent radii and 0.7 Å of both atoms' shortest: Zr–Pt 7.7 per nm² at 2.56–2.95 Å, Zr–Sb 6.2 per nm² at 3.03–3.67 Å, Zr–Y 7.7 per nm² at 3.40–3.90 Å", "structure": {"cell_A": [[0.0, 9.285, 0.0], [-13.928, -4.643, 0.0], [0.0, 0.0, 48.0]], "symbols": "Pt Y Sb Y Sb Pt Pt Y Sb Y Sb Pt Pt Y Sb Y Sb Pt Pt Y Sb Y Sb Pt Pt Y Sb Y Sb Pt Pt Y Sb Y Sb Pt Pt Y Sb Y Sb Pt Pt Y Sb Y Sb Pt Pt Y Sb Y Sb Pt Pt Y Sb Y Sb Pt Pt Y Sb Y Sb Pt Pt Y Sb Y Sb Pt Pt Y Sb Y Sb Pt Pt Y Sb Y Sb Pt Pt Y Sb Y Sb Pt Pt Y Sb Y Sb Pt Pt Y Sb Y Sb Pt Pt Y Sb Y Sb Pt Pt Y Sb Y Sb Pt Pt Y Sb Y Sb Pt Pt Y Sb Y Sb Pt Zr Zr Zr Zr Zr Zr Zr Zr Zr Zr Zr Zr Zr Zr Zr Zr Zr Zr Zr Zr Zr Zr Zr Zr Zr Zr Zr Zr Zr Zr Zr Zr Zr Zr Zr Zr Zr Zr Zr Zr Zr Zr Zr Zr Zr Zr Zr Zr Zr Zr Zr Zr Zr Zr Zr Zr Zr Zr Zr Zr Zr Zr Zr Zr Zr Zr Zr Zr Zr Zr Zr Zr Zr Zr Zr", "substrate_atoms": 126, "positions_from_the_learned_potential_A": [[-9.28, 2.33, 6.87], [-9.28, -0.11, 8.01], [-11.67, 2.33, 7.95], [-9.28, 4.76, 8.01], [-6.89, 2.32, 7.95], [-6.96, 4.65, 9.63], [-11.61, 4.65, 9.63], [-11.6, -2.32, 11.28], [-9.28, 4.65, 11.27], [-11.61, 2.32, 11.27], [-9.28, 0.0, 11.27], [-9.28, 2.32, 12.9], [-9.28, -2.32, 12.9], [-9.28, 0.0, 14.54], [-11.61, 2.32, 14.54], [-9.28, 4.64, 14.54], [-6.96, 2.32, 14.54], [-6.96, 4.64, 16.18], [-11.61, 4.64, 16.18], [-6.96, 2.32, 17.82], [-9.28, 4.64, 17.82], [-11.61, 2.32, 17.82], [-9.28, 0.0, 17.82], [-9.28, 2.32, 19.46], [-9.28, -2.32, 19.46], [-9.28, 0.0, 21.11], [-11.61, 2.32, 21.11], [-9.28, 4.64, 21.11], [-11.61, -2.32, 21.11], [-6.96, 4.64, 22.75], [-11.61, 4.64, 22.75], [-6.93, 2.32, 24.36], [-9.28, 4.66, 24.39], [-6.99, -2.32, 24.36], [-9.28, 0.01, 24.39], [-9.25, 2.38, 25.98], [-9.3, -2.32, 26.02], [-9.45, 0.07, 27.64], [-11.59, 2.43, 27.46], [-9.22, 4.67, 27.77], [-6.97, 2.32, 27.63], [-12.02, 4.6, 29.03], [-13.92, -2.32, 6.87], [-13.92, 4.53, 8.01], [-2.39, 2.33, 7.95], [-13.92, 0.12, 8.01], [-11.53, -2.32, 7.95], [-11.61, 0.0, 9.63], [-2.32, 4.65, 9.63], [-2.32, 6.97, 11.28], [-13.92, 0.0, 11.27], [-2.32, 2.32, 11.27], [-13.92, 4.64, 11.27], [-13.93, -2.32, 12.9], [-13.93, 2.32, 12.9], [-0.0, 0.0, 14.54], [-2.32, 2.32, 14.54], [0.0, 4.64, 14.54], [-11.61, -2.32, 14.54], [-11.61, 0.0, 16.18], [-2.32, 4.64, 16.18], [-11.61, -2.32, 17.82], [0.0, 4.64, 17.82], [-2.32, 2.32, 17.82], [0.0, 0.0, 17.82], [-0.0, 2.32, 19.46], [0.0, 6.96, 19.46], [-0.0, 0.0, 21.11], [-2.32, 2.32, 21.11], [0.0, 4.64, 21.11], [-2.32, 6.96, 21.11], [-11.61, -0.0, 22.75], [-2.32, 4.64, 22.75], [-11.63, -2.32, 24.41], [-13.93, -0.01, 24.37], [-11.57, 2.33, 24.32], [-0.0, 0.01, 24.36], [-0.0, 2.35, 26.08], [-0.0, 6.97, 25.89], [-0.36, -0.05, 27.57], [-2.36, 2.31, 27.84], [-13.57, 0.09, 27.62], [-11.58, -2.3, 27.8], [-1.94, 4.73, 29.07], [-4.64, 6.97, 6.87], [-4.64, 4.53, 8.01], [-7.03, -2.32, 7.95], [-4.64, 0.12, 8.01], [-2.25, 6.97, 7.95], [-2.32, 0.0, 9.63], [-6.97, 0.0, 9.63], [-6.96, 2.32, 11.28], [-4.64, 0.0, 11.27], [-6.96, -2.32, 11.27], [-4.64, 4.64, 11.27], [-4.64, 6.96, 12.9], [-4.64, 2.32, 12.9], [-4.64, 4.64, 14.54], [-6.96, -2.32, 14.54], [-4.64, -0.0, 14.54], [-2.32, 6.96, 14.54], [-2.32, 0.0, 16.18], [-6.96, -0.0, 16.18], [-2.32, 6.96, 17.82], [-4.64, -0.0, 17.82], [-6.96, -2.32, 17.82], [-4.64, 4.64, 17.82], [-4.64, 6.96, 19.46], [-4.64, 2.32, 19.46], [-4.64, 4.64, 21.11], [-6.96, 6.96, 21.11], [-4.64, -0.0, 21.11], [-6.96, 2.32, 21.11], [-2.32, -0.0, 22.75], [-6.96, 0.0, 22.75], [-2.35, 6.96, 24.32], [-4.64, -0.01, 24.4], [-2.3, 2.32, 24.41], [-4.64, 4.62, 24.39], [-4.67, 6.9, 25.98], [-4.63, 2.3, 26.03], [-4.7, 4.61, 27.75], [-6.97, 6.92, 27.63], [-4.52, -0.08, 27.67], [-2.34, 6.89, 27.49], [-7.0, -0.04, 29.06], [-11.16, 2.31, 41.13], [-12.16, 3.86, 38.68], [-11.14, 2.32, 36.04], [-12.15, 3.89, 33.46], [-11.26, 2.32, 30.49], [-0.01, 8.5, 41.13], [-1.02, 0.76, 38.68], [-13.93, 3.87, 36.04], [-1.06, 0.87, 33.33], [-13.88, 3.85, 31.02], [-11.16, -0.79, 41.13], [-12.16, 0.76, 38.68], [-11.14, -0.78, 36.04], [-12.07, 0.83, 33.38], [-11.24, -0.72, 30.61], [-0.01, 5.4, 41.13], [-1.02, 6.95, 38.68], [-13.93, 0.77, 36.04], [-1.04, 6.96, 33.44], [-0.03, 5.26, 31.07], [-2.8, 6.95, 41.13], [-3.81, -0.79, 38.68], [-2.79, 6.96, 36.04], [-3.67, -0.84, 33.44], [-2.74, 6.9, 30.58], [-11.16, 5.4, 41.13], [-12.16, -2.33, 38.68], [-11.14, 5.41, 36.04], [-12.36, -2.19, 33.22], [-10.91, 5.63, 31.11], [-0.01, 2.31, 41.13], [-1.02, 3.86, 38.68], [-13.93, -2.32, 36.04], [-1.08, 3.83, 33.5], [-0.01, 2.28, 30.21], [-2.8, 3.85, 41.13], [-3.81, 5.4, 38.68], [-2.79, 3.87, 36.04], [-3.81, 5.44, 33.42], [-3.02, 3.58, 31.1], [-5.58, 5.4, 41.13], [-6.59, 6.95, 38.68], [-5.57, 5.41, 36.04], [-6.62, 6.91, 33.39], [-5.56, 5.39, 30.96], [-2.8, 0.76, 41.13], [-3.81, 2.31, 38.68], [-2.79, 0.77, 36.04], [-3.96, 2.1, 33.38], [-2.65, 0.65, 30.6], [-5.58, 2.31, 41.13], [-6.59, 3.86, 38.68], [-5.57, 2.32, 36.04], [-6.51, 3.77, 33.34], [-5.75, 2.22, 30.49], [-8.37, 3.85, 41.13], [-9.38, 5.4, 38.68], [-8.36, 3.87, 36.04], [-9.27, 5.46, 33.56], [-8.4, 3.95, 31.03], [-5.58, -0.79, 41.13], [-6.59, 0.76, 38.68], [-5.57, -0.78, 36.04], [-6.67, 0.75, 33.47], [-5.38, -0.75, 31.08], [-8.37, 0.76, 41.13], [-9.38, 2.31, 38.68], [-8.36, 0.77, 36.04], [-9.47, 2.39, 33.43], [-8.54, 0.89, 31.04], [-8.37, -2.34, 41.13], [-9.38, -0.79, 38.68], [-8.36, -2.32, 36.04], [-9.48, -0.9, 33.31], [-8.19, -2.19, 30.54]], "relaxed_positions_A": [[-9.28, 2.33, 6.87], [-9.28, -0.11, 8.01], [-11.67, 2.33, 7.95], [-9.28, 4.76, 8.01], [-6.89, 2.32, 7.95], [-6.96, 4.65, 9.63], [-11.61, 4.65, 9.63], [-11.6, -2.32, 11.28], [-9.28, 4.65, 11.27], [-11.61, 2.32, 11.27], [-9.28, 0.0, 11.27], [-9.28, 2.32, 12.9], [-9.28, -2.32, 12.9], [-9.28, 0.0, 14.54], [-11.61, 2.32, 14.54], [-9.28, 4.64, 14.54], [-6.96, 2.32, 14.54], [-6.96, 4.64, 16.18], [-11.61, 4.64, 16.18], [-6.96, 2.32, 17.82], [-9.28, 4.64, 17.82], [-11.61, 2.32, 17.82], [-9.28, 0.0, 17.82], [-9.28, 2.32, 19.46], [-9.28, -2.32, 19.46], [-9.28, 0.0, 21.11], [-11.61, 2.32, 21.11], [-9.28, 4.64, 21.11], [-11.61, -2.32, 21.11], [-6.96, 4.64, 22.75], [-11.61, 4.64, 22.75], [-6.95, 2.32, 24.38], [-9.28, 4.65, 24.4], [-6.98, -2.33, 24.38], [-9.28, 0.0, 24.4], [-9.27, 2.35, 25.99], [-9.29, -2.33, 26.01], [-9.45, 0.02, 27.69], [-11.59, 2.39, 27.52], [-9.17, 4.67, 27.76], [-6.98, 2.29, 27.66], [-11.87, 4.61, 29.02], [-13.92, -2.32, 6.87], [-13.92, 4.53, 8.01], [-2.39, 2.33, 7.95], [-13.92, 0.12, 8.01], [-11.53, -2.32, 7.95], [-11.61, 0.0, 9.63], [-2.32, 4.65, 9.63], [-2.32, 6.97, 11.28], [-13.92, 0.0, 11.27], [-2.32, 2.32, 11.27], [-13.92, 4.64, 11.27], [-13.93, -2.32, 12.9], [-13.93, 2.32, 12.9], [0.0, 0.0, 14.54], [-2.32, 2.32, 14.54], [0.0, 4.64, 14.54], [-11.61, -2.32, 14.54], [-11.61, 0.0, 16.18], [-2.32, 4.64, 16.18], [-11.61, -2.32, 17.82], [0.0, 4.64, 17.82], [-2.32, 2.32, 17.82], [0.0, 0.0, 17.82], [0.0, 2.32, 19.46], [0.0, 6.96, 19.46], [0.0, 0.0, 21.11], [-2.32, 2.32, 21.11], [0.0, 4.64, 21.11], [-2.32, 6.96, 21.11], [-11.61, 0.0, 22.75], [-2.32, 4.64, 22.75], [-11.61, -2.32, 24.41], [-13.93, 0.0, 24.39], [-11.59, 2.33, 24.35], [-0.0, 0.02, 24.38], [-0.0, 2.35, 26.02], [0.0, 6.98, 25.93], [-0.28, -0.01, 27.64], [-2.33, 2.35, 27.8], [-13.64, 0.07, 27.68], [-11.6, -2.31, 27.73], [-2.06, 4.79, 29.1], [-4.64, 6.97, 6.87], [-4.64, 4.53, 8.01], [-7.03, -2.32, 7.95], [-4.64, 0.12, 8.01], [-2.25, 6.97, 7.95], [-2.32, 0.0, 9.63], [-6.97, 0.0, 9.63], [-6.96, 2.32, 11.28], [-4.64, 0.0, 11.27], [-6.96, -2.32, 11.27], [-4.64, 4.64, 11.27], [-4.64, 6.96, 12.9], [-4.64, 2.32, 12.9], [-4.64, 4.64, 14.54], [-6.96, -2.32, 14.54], [-4.64, 0.0, 14.54], [-2.32, 6.96, 14.54], [-2.32, 0.0, 16.18], [-6.96, 0.0, 16.18], [-2.32, 6.96, 17.82], [-4.64, 0.0, 17.82], [-6.96, -2.32, 17.82], [-4.64, 4.64, 17.82], [-4.64, 6.96, 19.46], [-4.64, 2.32, 19.46], [-4.64, 4.64, 21.11], [-6.96, 6.96, 21.11], [-4.64, 0.0, 21.11], [-6.96, 2.32, 21.11], [-2.32, 0.0, 22.75], [-6.96, 0.0, 22.75], [-2.33, 6.96, 24.35], [-4.64, -0.01, 24.4], [-2.32, 2.32, 24.42], [-4.64, 4.63, 24.4], [-4.64, 6.93, 25.99], [-4.64, 2.31, 26.01], [-4.74, 4.6, 27.74], [-6.95, 6.93, 27.67], [-4.53, -0.04, 27.72], [-2.34, 6.96, 27.55], [-6.99, -0.06, 29.12], [-11.09, 2.31, 41.19], [-12.1, 3.86, 38.74], [-11.08, 2.32, 36.1], [-12.17, 3.83, 33.51], [-11.27, 2.27, 30.53], [0.05, 8.5, 41.19], [-0.95, 0.77, 38.74], [-13.86, 3.87, 36.1], [-1.04, 0.85, 33.33], [-13.75, 3.86, 31.02], [-11.09, -0.78, 41.19], [-12.1, 0.77, 38.74], [-11.08, -0.77, 36.1], [-12.09, 0.79, 33.37], [-11.29, -0.78, 30.68], [0.05, 5.41, 41.19], [-0.95, 6.96, 38.74], [-13.86, 0.78, 36.1], [-1.08, 6.97, 33.42], [-0.09, 5.29, 31.06], [-2.73, 6.95, 41.19], [-3.74, -0.78, 38.74], [-2.72, 6.97, 36.1], [-3.66, -0.84, 33.51], [-2.75, 6.94, 30.64], [-11.09, 5.41, 41.19], [-12.1, -2.33, 38.74], [-11.08, 5.42, 36.1], [-12.36, -2.25, 33.29], [-10.93, 5.52, 31.23], [0.05, 2.31, 41.19], [-0.95, 3.86, 38.74], [-13.86, -2.32, 36.1], [-1.09, 3.79, 33.45], [-0.2, 2.34, 30.39], [-2.73, 3.86, 41.19], [-3.74, 5.41, 38.74], [-2.72, 3.87, 36.1], [-3.81, 5.44, 33.42], [-3.08, 3.51, 31.09], [-5.52, 5.41, 41.19], [-6.52, 6.96, 38.74], [-5.5, 5.42, 36.1], [-6.62, 6.93, 33.4], [-5.55, 5.4, 30.95], [-2.73, 0.76, 41.19], [-3.74, 2.31, 38.74], [-2.72, 0.78, 36.1], [-3.95, 2.08, 33.42], [-2.51, 0.56, 30.54], [-5.52, 2.31, 41.19], [-6.52, 3.86, 38.74], [-5.5, 2.32, 36.1], [-6.51, 3.78, 33.39], [-5.88, 2.24, 30.59], [-8.3, 3.86, 41.19], [-9.31, 5.41, 38.74], [-8.29, 3.87, 36.1], [-9.23, 5.47, 33.59], [-8.41, 3.94, 31.06], [-5.52, -0.78, 41.19], [-6.52, 0.77, 38.74], [-5.5, -0.77, 36.1], [-6.67, 0.77, 33.47], [-5.37, -0.72, 31.14], [-8.3, 0.76, 41.19], [-9.31, 2.31, 38.74], [-8.29, 0.78, 36.1], [-9.49, 2.41, 33.47], [-8.6, 0.85, 31.09], [-8.3, -2.33, 41.19], [-9.31, -0.78, 38.74], [-8.29, -2.32, 36.1], [-9.51, -0.89, 33.38], [-8.19, -2.2, 30.64]], "largest_force_eV_per_A": 0.068}, "notes_on_the_results": {"warnings": ["YPtSb's bare levels, and so the dipole, are those of its partly filled plane, and may be far from a real surface's. So may the line-up, where the crystals hardly bond.", "A negative barrier's size isn't reliable, since the edges were corrected after the charge had settled, and the k-mesh misses the band's extremum. It means that there is little or no barrier, and that the other is about the gap."]}, "run_times": ["structure search with the learned potential PET-MAD and D3 (201 atoms): 192 s on 16 vCPUs (AMD EPYC).", "r²SCAN+rVV10 potentials and edges of a bulk crystal in our DFT code (3 atoms): 6 s on 16 vCPUs (AMD EPYC).", "HSE06 band edges of a bulk crystal in our DFT code (3 atoms): 9 s on 16 vCPUs (AMD EPYC).", "r²SCAN+rVV10 relaxation of a slab in our DFT code, 3 runs (75 to 201 atoms): 196 to 1,560 s each on 16 vCPUs (Intel Xeon).", "r²SCAN+rVV10 single point of a slab in our DFT code (201 atoms): 623 s on 60 vCPUs (Intel Xeon).", "r²SCAN+rVV10 single point of a slab in our DFT code, 2 runs (75 to 126 atoms): 96 to 199 s each on 16 vCPUs (Intel Xeon)."]}